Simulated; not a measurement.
{"material": "Pa-3 SrN₂O₆(111) on P6₃/mmc GaS(0001)", "family": "junctions of semiconductors and insulators", "design": {"substrate": "GaS", "film": "SrN2O6", "fit": 1}, "method": "One abrupt interface between two stoichiometric slabs in vacuum, at 0 K, with the film strained to the substrate. Indices are on the axes of each space group's standard setting. Each crystal was relaxed beforehand in r²SCAN+rVV10 in VASP. The learned potential PET-MAD ranked its faces and endings, and with D3 chose the arrangement, and but for magnetic metals and some other magnets set the film's thinning and inner displacements and each slab's far face, which DFT holds as they are. r²SCAN+rVV10 in our DFT code (PAW, 480 eV, dipole correction) relaxed up to 6 Å on each side of the interface, and the same atoms of each slab alone, for up to three pairs of endings. The values are those of the pair with the highest work of separation less the cost of its two cuts, which is the potential's less what the bare slabs gain in DFT. Band edges are those of the unstrained bulk crystals in HSE06, plus any spin–orbit shift from r²SCAN in VASP, lined up by the atoms' potentials in each slab's middle, and followed to the interface along any field there.", "check_against_measurements": {"summary": "The valence offsets were compared with published measurements on 103 pairs, whatever face was measured, and the conduction offsets on 40, many of them derived from measured gaps. They were 0.91 and 0.93 eV off (root mean square). Half of the valence offsets were within 0.38 eV, but 19 missed by over 1 eV, and the worst by 3.9 eV. Sorted afterwards, those with a face that is said to be made neutral by a partly filled plane, or with a warning of a field, did no better than predicting no change, and those with a gap of over 6 eV were about 1.2 eV off. The work and the dipole are unchecked. About a fifth of the library was added after this comparison: most of its magnets, ordered alloys and semimetals, every crystal of over 24 atoms, and those with Pr, Nd or a noble gas.", "properties": {"valence offset": {"bar": "missed, with a mean error in a change of 0.92 eV, against a bar of 0.35 and 1.76 for predicting no change", "least_change_taken_as_resolved": "0.95 eV"}, "conduction offset": {"bar": "missed, with a mean error in a change of 0.70 eV, against a bar of 0.35 and 1.42 for predicting no change", "least_change_taken_as_resolved": "0.95 eV"}}}, "warnings": ["Only those faces of SrN₂O₆ that have small cells were tried, so it may have one of lower energy.", "Nothing tests how far the two crystals would react in time, or whether this interface could be grown. Other faces, endings or oxygen contents can give very different values."], "caution": "Some of these results are doubtful; see the notes after them.", "substrate": {"formula": "GaS", "space_group": "P6_3/mmc", "lattice_lengths_A": [3.578, 3.578, 15.471], "face": "(0001)", "cells_in_the_ending": 1, "outer_planes_before_relaxing": "S, Ga at 1.1 Å", "on_the_relaxed_bare_face": "each element's outermost atom lies at a depth of 0.0 Å for S and 1.1 Å for Ga", "hse06_gap_eV": 2.28, "r2scan_rvv10_gap_without_spin_orbit_coupling_eV": 1.82, "spin_orbit_coupling_included": true, "bare_ionisation_energy_eV": 6.06, "bare_electron_affinity_eV": 3.79}, "film": {"formula": "SrN2O6", "space_group": "Pa-3", "lattice_lengths_A": [7.684, 7.684, 7.684], "face": "(111)", "cells_in_the_ending": 1, "outer_planes_before_relaxing": "O₆, N₃ at 0.6 Å, NO₆ at 1.9 Å, Sr₄NO₃ at 2.2 Å", "on_the_relaxed_bare_face": "each element's outermost atom lies at a depth of 0.0 Å for O, 0.6 Å for N and 2.0 Å for Sr", "note": "The lattice lengths are the unstrained crystal's, and the bare levels the strained film's.", "hse06_gap_eV": 5.78, "r2scan_rvv10_gap_without_spin_orbit_coupling_eV": 4.31, "spin_orbit_coupling_included": true, "bare_ionisation_energy_eV": 9.87, "bare_electron_affinity_eV": 4.09}, "fit": "1 cell of SrN₂O₆(111) on 9 of GaS(0001), with [1-10] along [11-20], in 99.8 Å² and 288 atoms; the film is strained by −1.2% and −1.2% in the plane and +2.6% along its normal", "values": {"valence_offset_eV": -3.64, "conduction_offset_eV": -0.13, "work_of_separation_J_per_m2": 0.17, "shortest_distance_across_A": 3.15, "interface_dipole_eV": 0.17, "alignment": "between types I and II, as the two conduction edges are nearly level"}, "standard_errors": {}, "definitions": {"valence_offset_eV": "The film's valence edge less the substrate's.", "conduction_offset_eV": "The film's conduction edge less the substrate's.", "work_of_separation_J_per_m2": "The energy to part the interface into two relaxed slabs, with the film still strained.", "shortest_distance_across_A": "The shortest distance between an atom of the substrate and one of the film.", "interface_dipole_eV": "How far joining raises the film's levels against the substrate's, from where a common vacuum level puts them."}, "search": ["the learned potential PET-MAD, with D3's dispersion, relaxed 32 placings, and has a work of separation of 0.21 J/m² for this one", "GaS ends, before relaxing and in one cell of its face, in S, Ga at 1.1 Å", "SrN₂O₆ ends, before relaxing and in one cell of its face, in O₆, N₃ at 0.6 Å, NO₆ at 1.9 Å, Sr₄NO₃ at 2.2 Å"], "other_endings": [], "bonding": "shortest distance across 3.15 Å (O–S, the film's atom first); contacts within 1.17 times their covalent radii and 0.7 Å of both atoms' shortest: none", "structure": {"cell_A": [[10.735, 0.0, 0.0], [-5.368, 9.297, 0.0], [0.0, 0.0, 60.48]], "symbols": "S Ga Ga S S Ga Ga S S Ga Ga S S Ga Ga S S Ga Ga S S Ga Ga S S Ga Ga S S Ga Ga S S Ga Ga S S Ga Ga S S Ga Ga S S Ga Ga S S Ga Ga S S Ga Ga S S Ga Ga S S Ga Ga S S Ga Ga S S Ga Ga S S Ga Ga S S Ga Ga S S Ga Ga S S Ga Ga S S Ga Ga S S Ga Ga S S Ga Ga S S Ga Ga S S Ga Ga S O O O O O O N N N O O O N O O O Sr Sr Sr Sr O O O N O O O N N N O O O O O O O O O O O O N N N O O O N O O O Sr Sr Sr Sr O O O N O O O N N N O O O O O O O O O O O O N N N O O O N O O O Sr Sr Sr Sr O O O N O O O N N N O O O O O O O O O O O O N N N O O O N O O O Sr Sr Sr Sr O O O N O O O N N N O O O O O O O O O O O O N N N O O O N O O O Sr Sr Sr Sr O O O N O O O N N N O O O O O O", "substrate_atoms": 108, "positions_from_the_learned_potential_A": [[0.0, 2.07, 7.68], [1.79, 1.04, 8.76], [1.79, 1.03, 11.2], [0.0, 2.07, 12.28], [1.79, 1.03, 15.43], [0.0, 2.07, 16.5], [0.0, 2.07, 18.94], [1.79, 1.03, 20.01], [0.0, 2.07, 23.17], [1.79, 1.03, 24.24], [1.79, 1.02, 26.68], [-0.0, 2.06, 27.75], [-1.79, 5.17, 7.68], [-0.0, 4.13, 8.76], [0.0, 4.13, 11.2], [-1.79, 5.16, 12.28], [0.0, 4.13, 15.43], [-1.79, 5.16, 16.5], [-1.79, 5.16, 18.94], [0.0, 4.13, 20.01], [-1.79, 5.16, 23.17], [0.0, 4.13, 24.25], [0.01, 4.13, 26.69], [-1.78, 5.15, 27.76], [-3.58, 8.27, 7.68], [-1.79, 7.23, 8.76], [-1.79, 7.23, 11.2], [-3.58, 8.26, 12.28], [-1.79, 7.23, 15.43], [-3.58, 8.26, 16.5], [-3.58, 8.26, 18.94], [-1.79, 7.23, 20.01], [-3.58, 8.26, 23.17], [-1.79, 7.23, 24.25], [-1.79, 7.21, 26.7], [-3.59, 8.26, 27.76], [3.58, 2.07, 7.68], [5.37, 1.04, 8.76], [5.37, 1.03, 11.2], [3.58, 2.07, 12.28], [5.37, 1.03, 15.43], [3.58, 2.07, 16.5], [3.58, 2.07, 18.94], [5.37, 1.03, 20.01], [3.58, 2.07, 23.17], [5.37, 1.03, 24.26], [5.36, 1.02, 26.7], [3.57, 2.05, 27.74], [1.79, 5.17, 7.68], [3.58, 4.13, 8.76], [3.58, 4.13, 11.2], [1.79, 5.16, 12.28], [3.58, 4.13, 15.43], [1.79, 5.16, 16.5], [1.79, 5.16, 18.94], [3.58, 4.13, 20.01], [1.79, 5.16, 23.17], [3.58, 4.13, 24.25], [3.57, 4.12, 26.7], [1.79, 5.17, 27.76], [0.0, 8.27, 7.68], [1.79, 7.23, 8.76], [1.79, 7.23, 11.2], [0.0, 8.26, 12.28], [1.79, 7.23, 15.43], [0.0, 8.26, 16.5], [0.0, 8.26, 18.94], [1.79, 7.23, 20.01], [0.0, 8.26, 23.17], [1.79, 7.23, 24.25], [1.78, 7.22, 26.7], [-0.01, 8.25, 27.76], [7.16, 2.07, 7.68], [8.95, 1.04, 8.76], [8.95, 1.03, 11.2], [7.16, 2.07, 12.28], [8.95, 1.03, 15.43], [7.16, 2.07, 16.5], [7.16, 2.07, 18.94], [8.95, 1.03, 20.01], [7.16, 2.07, 23.17], [8.95, 1.03, 24.24], [8.94, 1.03, 26.68], [7.16, 2.06, 27.74], [5.37, 5.17, 7.68], [7.16, 4.13, 8.76], [7.16, 4.13, 11.2], [5.37, 5.16, 12.28], [7.16, 4.13, 15.43], [5.37, 5.16, 16.5], [5.37, 5.16, 18.94], [7.16, 4.13, 20.01], [5.37, 5.16, 23.17], [7.16, 4.13, 24.26], [7.16, 4.13, 26.7], [5.36, 5.17, 27.74], [3.58, 8.27, 7.68], [5.37, 7.23, 8.76], [5.37, 7.23, 11.2], [3.58, 8.26, 12.28], [5.37, 7.23, 15.43], [3.58, 8.26, 16.5], [3.58, 8.26, 18.94], [5.37, 7.23, 20.01], [3.58, 8.26, 23.17], [5.37, 7.23, 24.24], [5.36, 7.22, 26.68], [3.58, 8.26, 27.76], [3.32, 5.72, 52.65], [-1.41, 9.14, 52.64], [8.76, 3.27, 52.65], [-3.59, 9.12, 52.8], [9.85, 1.4, 52.79], [4.41, 7.6, 52.8], [-2.56, 9.14, 52.13], [9.32, 2.29, 52.13], [3.9, 6.7, 52.14], [9.34, 2.2, 50.85], [3.99, 6.75, 50.86], [-2.64, 9.16, 50.86], [5.35, 2.94, 50.87], [4.22, 2.4, 50.87], [6.38, 2.22, 50.86], [5.47, 4.19, 50.88], [5.36, 9.13, 50.79], [2.73, 4.56, 50.44], [-0.11, 9.15, 50.44], [8.08, 4.39, 50.44], [1.03, 6.72, 50.74], [-1.13, 6.59, 50.78], [0.06, 4.78, 50.76], [-0.01, 6.03, 50.77], [6.76, 6.69, 50.26], [1.4, 2.25, 50.26], [2.54, 9.12, 50.27], [2.64, 8.74, 49.09], [-3.68, 6.97, 49.08], [1.03, 2.37, 49.07], [3.75, 8.62, 48.55], [-4.13, 7.99, 48.53], [0.37, 1.47, 48.53], [1.32, 3.42, 48.44], [1.59, 8.47, 48.43], [-2.92, 6.19, 48.43], [-1.41, 8.68, 48.24], [-1.6, 3.5, 48.22], [2.99, 5.93, 48.23], [6.98, 3.41, 48.13], [4.16, 4.11, 48.13], [4.96, 1.3, 48.14], [8.1, 3.31, 47.57], [3.68, 5.12, 47.58], [4.32, 0.38, 47.58], [3.88, 5.33, 46.37], [4.04, 0.45, 46.36], [8.17, 3.03, 46.36], [-0.0, 6.03, 46.26], [-1.0, 5.29, 46.25], [1.14, 5.54, 46.26], [-0.15, 7.26, 46.26], [5.36, 2.93, 46.07], [-2.69, 7.58, 46.07], [-0.01, 2.93, 46.07], [2.68, 7.58, 46.06], [0.99, 0.58, 45.87], [9.59, 0.32, 45.88], [5.51, 7.9, 45.87], [5.36, 9.13, 45.87], [6.86, 0.54, 45.77], [6.69, 5.42, 45.77], [2.54, 2.85, 45.77], [2.66, 2.68, 44.52], [6.94, 0.73, 44.52], [6.49, 5.39, 44.52], [3.73, 2.96, 43.96], [6.16, 1.51, 43.95], [6.21, 4.32, 43.94], [6.57, 6.45, 43.85], [1.72, 2.23, 43.84], [7.8, 0.14, 43.84], [-1.21, 2.53, 43.74], [3.64, 6.74, 43.73], [-2.45, 8.83, 43.74], [1.62, 6.01, 43.63], [-0.8, 7.45, 43.63], [-0.85, 4.64, 43.63], [2.69, 6.29, 43.05], [-1.58, 8.24, 43.06], [-1.13, 3.57, 43.06], [-1.49, 8.42, 41.81], [-1.33, 3.55, 41.81], [2.8, 6.12, 41.8], [5.36, 9.13, 41.71], [4.37, 8.38, 41.7], [-4.23, 8.64, 41.7], [-0.15, 1.06, 41.71], [-0.0, 6.03, 41.51], [8.05, 1.39, 41.51], [5.36, 6.03, 41.52], [2.68, 1.38, 41.51], [6.36, 3.68, 41.31], [4.22, 3.42, 41.33], [5.51, 1.7, 41.32], [5.36, 2.93, 41.32], [1.49, 3.64, 41.22], [1.33, 8.51, 41.21], [-2.83, 5.95, 41.22], [-2.71, 5.78, 39.97], [1.57, 3.83, 39.97], [1.12, 8.49, 39.96], [-1.63, 6.05, 39.41], [0.79, 4.61, 39.4], [0.85, 7.42, 39.39], [6.57, 0.25, 39.29], [7.09, 5.33, 39.28], [2.44, 3.24, 39.29], [4.16, 5.62, 39.18], [3.64, 0.55, 39.18], [8.29, 2.64, 39.18], [-3.74, 9.11, 39.07], [9.94, 1.26, 39.08], [4.52, 7.74, 39.07], [2.69, 0.09, 38.5], [9.16, 2.04, 38.51], [4.24, 6.67, 38.51], [9.25, 2.23, 37.26], [4.04, 6.65, 37.26], [-2.56, 9.22, 37.25], [5.36, 2.93, 37.15], [4.37, 2.19, 37.15], [6.51, 2.44, 37.15], [5.21, 4.16, 37.16], [5.36, 9.13, 36.96], [2.68, 4.49, 36.96], [-0.01, 9.13, 36.96], [8.05, 4.48, 36.96], [0.99, 6.78, 36.76], [-1.15, 6.52, 36.77], [0.15, 4.8, 36.76], [-0.0, 6.03, 36.76], [-3.88, 6.74, 36.67], [1.33, 2.32, 36.66], [2.54, 9.05, 36.66], [2.62, 8.81, 35.45], [-3.69, 6.94, 35.45], [1.07, 2.39, 35.44], [3.73, 8.74, 34.87], [-4.21, 7.93, 34.88], [0.45, 1.46, 34.87], [1.45, 3.38, 34.78], [1.57, 8.63, 34.79], [-3.0, 6.13, 34.79], [-1.33, 8.61, 34.59], [-1.54, 3.62, 34.59], [2.84, 5.93, 34.61], [7.04, 3.4, 34.52], [4.14, 4.2, 34.54], [4.92, 1.29, 34.53], [8.15, 3.32, 33.96], [3.66, 5.2, 33.98], [4.28, 0.38, 33.97], [3.98, 5.5, 32.81], [3.87, 0.52, 32.8], [8.23, 2.93, 32.77], [-0.02, 6.08, 32.2], [-1.03, 5.35, 32.21], [1.12, 5.56, 32.22], [-0.13, 7.32, 32.19], [5.36, 2.99, 32.41], [-2.8, 7.52, 32.59], [0.15, 2.94, 32.58], [2.63, 7.75, 32.58], [1.12, 0.4, 31.95], [9.7, 0.6, 31.95], [5.24, 7.93, 31.97], [5.35, 9.18, 31.95], [6.68, 0.65, 32.2], [6.71, 5.29, 32.19], [2.69, 3.01, 32.17], [2.63, 3.35, 30.94], [6.47, 0.47, 30.96], [6.98, 5.22, 30.94], [3.65, 3.73, 30.37], [5.68, 1.21, 30.37], [6.76, 4.16, 30.35], [-3.27, 6.22, 30.38], [1.52, 3.28, 30.37], [1.71, 8.84, 30.38]], "relaxed_positions_A": [[0.0, 2.07, 7.68], [1.79, 1.04, 8.76], [1.79, 1.03, 11.2], [0.0, 2.07, 12.28], [1.79, 1.03, 15.43], [0.0, 2.07, 16.5], [0.0, 2.07, 18.94], [1.79, 1.03, 20.01], [0.0, 2.07, 23.17], [1.79, 1.03, 24.23], [1.79, 1.03, 26.67], [-0.0, 2.06, 27.75], [-1.79, 5.17, 7.68], [-0.0, 4.13, 8.76], [0.0, 4.13, 11.2], [-1.79, 5.16, 12.28], [0.0, 4.13, 15.43], [-1.79, 5.16, 16.5], [-1.79, 5.16, 18.94], [0.0, 4.13, 20.01], [-1.79, 5.16, 23.17], [0.0, 4.13, 24.23], [0.01, 4.13, 26.67], [-1.77, 5.15, 27.75], [-3.58, 8.27, 7.68], [-1.79, 7.23, 8.76], [-1.79, 7.23, 11.2], [-3.58, 8.26, 12.28], [-1.79, 7.23, 15.43], [-3.58, 8.26, 16.5], [-3.58, 8.26, 18.94], [-1.79, 7.23, 20.01], [-3.58, 8.26, 23.17], [-1.79, 7.23, 24.23], [-1.79, 7.22, 26.67], [-3.58, 8.26, 27.76], [3.58, 2.07, 7.68], [5.37, 1.04, 8.76], [5.37, 1.03, 11.2], [3.58, 2.07, 12.28], [5.37, 1.03, 15.43], [3.58, 2.07, 16.5], [3.58, 2.07, 18.94], [5.37, 1.03, 20.01], [3.58, 2.07, 23.17], [5.37, 1.03, 24.24], [5.37, 1.03, 26.68], [3.57, 2.05, 27.74], [1.79, 5.17, 7.68], [3.58, 4.13, 8.76], [3.58, 4.13, 11.2], [1.79, 5.16, 12.28], [3.58, 4.13, 15.43], [1.79, 5.16, 16.5], [1.79, 5.16, 18.94], [3.58, 4.13, 20.01], [1.79, 5.16, 23.17], [3.58, 4.13, 24.24], [3.58, 4.13, 26.69], [1.79, 5.18, 27.75], [0.0, 8.27, 7.68], [1.79, 7.23, 8.76], [1.79, 7.23, 11.2], [0.0, 8.26, 12.28], [1.79, 7.23, 15.43], [0.0, 8.26, 16.5], [0.0, 8.26, 18.94], [1.79, 7.23, 20.01], [0.0, 8.26, 23.17], [1.79, 7.23, 24.23], [1.78, 7.23, 26.67], [-0.02, 8.25, 27.74], [7.16, 2.07, 7.68], [8.95, 1.04, 8.76], [8.95, 1.03, 11.2], [7.16, 2.07, 12.28], [8.95, 1.03, 15.43], [7.16, 2.07, 16.5], [7.16, 2.07, 18.94], [8.95, 1.03, 20.01], [7.16, 2.07, 23.17], [8.95, 1.03, 24.23], [8.94, 1.03, 26.67], [7.17, 2.06, 27.75], [5.37, 5.17, 7.68], [7.16, 4.13, 8.76], [7.16, 4.13, 11.2], [5.37, 5.16, 12.28], [7.16, 4.13, 15.43], [5.37, 5.16, 16.5], [5.37, 5.16, 18.94], [7.16, 4.13, 20.01], [5.37, 5.16, 23.17], [7.16, 4.13, 24.25], [7.16, 4.13, 26.69], [5.36, 5.17, 27.75], [3.58, 8.27, 7.68], [5.37, 7.23, 8.76], [5.37, 7.23, 11.2], [3.58, 8.26, 12.28], [5.37, 7.23, 15.43], [3.58, 8.26, 16.5], [3.58, 8.26, 18.94], [5.37, 7.23, 20.01], [3.58, 8.26, 23.17], [5.37, 7.23, 24.23], [5.37, 7.23, 26.67], [3.58, 8.26, 27.76], [3.33, 5.76, 52.59], [-1.4, 9.17, 52.57], [8.76, 3.31, 52.59], [-3.58, 9.15, 52.73], [9.86, 1.44, 52.73], [4.42, 7.63, 52.74], [-2.55, 9.17, 52.07], [9.33, 2.33, 52.07], [3.91, 6.73, 52.07], [9.35, 2.24, 50.79], [3.99, 6.79, 50.79], [-2.63, 9.19, 50.79], [5.36, 2.97, 50.81], [4.23, 2.44, 50.8], [6.38, 2.25, 50.79], [5.47, 4.22, 50.82], [5.37, 9.16, 50.72], [2.74, 4.6, 50.37], [-0.1, 9.18, 50.38], [8.08, 4.42, 50.38], [1.04, 6.76, 50.68], [-1.12, 6.62, 50.72], [0.06, 4.82, 50.69], [-0.0, 6.06, 50.7], [6.77, 6.73, 50.19], [1.41, 2.29, 50.2], [2.55, 9.15, 50.21], [2.65, 8.77, 49.02], [-3.67, 7.0, 49.01], [1.04, 2.41, 49.01], [3.76, 8.66, 48.48], [-4.12, 8.03, 48.46], [0.37, 1.51, 48.47], [1.32, 3.45, 48.37], [1.6, 8.51, 48.36], [-2.91, 6.23, 48.36], [-1.4, 8.71, 48.17], [-1.59, 3.54, 48.16], [3.0, 5.96, 48.17], [6.99, 3.45, 48.06], [4.16, 4.14, 48.07], [4.96, 1.34, 48.07], [8.1, 3.35, 47.5], [3.68, 5.15, 47.51], [4.33, 0.42, 47.51], [3.89, 5.36, 46.3], [4.05, 0.48, 46.3], [8.18, 3.06, 46.29], [0.0, 6.06, 46.2], [-0.99, 5.32, 46.19], [1.15, 5.58, 46.19], [-0.15, 7.3, 46.2], [5.37, 2.97, 46.0], [-2.68, 7.62, 46.0], [-0.0, 2.96, 46.01], [2.69, 7.62, 46.0], [1.0, 0.62, 45.8], [9.6, 0.36, 45.82], [5.52, 7.93, 45.81], [5.37, 9.17, 45.81], [6.86, 0.58, 45.71], [6.7, 5.45, 45.7], [2.55, 2.88, 45.71], [2.67, 2.71, 44.46], [6.95, 0.76, 44.46], [6.5, 5.43, 44.45], [3.74, 2.99, 43.89], [6.17, 1.54, 43.89], [6.22, 4.35, 43.88], [6.58, 6.48, 43.78], [1.73, 2.26, 43.77], [7.81, 0.17, 43.78], [-1.2, 2.56, 43.67], [3.64, 6.78, 43.67], [-2.44, 8.87, 43.67], [1.63, 6.04, 43.56], [-0.79, 7.49, 43.56], [-0.84, 4.68, 43.56], [2.7, 6.33, 42.99], [-1.57, 8.28, 43.0], [-1.12, 3.61, 43.0], [-1.48, 8.46, 41.75], [-1.32, 3.58, 41.75], [2.81, 6.16, 41.74], [5.37, 9.16, 41.64], [4.38, 8.42, 41.63], [-4.22, 8.68, 41.64], [-0.15, 1.1, 41.65], [0.0, 6.07, 41.45], [8.05, 1.42, 41.45], [5.37, 6.06, 41.45], [2.69, 1.42, 41.44], [6.36, 3.72, 41.25], [4.23, 3.45, 41.26], [5.52, 1.74, 41.25], [5.37, 2.97, 41.25], [1.5, 3.68, 41.16], [1.33, 8.55, 41.15], [-2.82, 5.98, 41.15], [-2.7, 5.81, 39.9], [1.58, 3.86, 39.91], [1.13, 8.53, 39.9], [-1.63, 6.09, 39.34], [0.8, 4.64, 39.33], [0.85, 7.45, 39.33], [6.58, 0.28, 39.23], [7.09, 5.36, 39.22], [2.44, 3.27, 39.23], [4.16, 5.66, 39.12], [3.64, 0.58, 39.11], [8.3, 2.67, 39.12], [-3.74, 9.14, 39.01], [9.95, 1.29, 39.01], [4.53, 7.78, 39.01], [2.7, 0.13, 38.44], [9.16, 2.08, 38.44], [4.25, 6.7, 38.44], [9.25, 2.26, 37.19], [4.05, 6.68, 37.19], [-2.56, 9.26, 37.18], [5.37, 2.97, 37.09], [4.38, 2.22, 37.08], [6.52, 2.48, 37.09], [5.22, 4.2, 37.09], [5.37, 9.17, 36.89], [2.69, 4.52, 36.89], [-0.0, 9.16, 36.9], [8.05, 4.52, 36.89], [1.0, 6.81, 36.69], [-1.14, 6.55, 36.71], [0.15, 4.83, 36.7], [0.0, 6.07, 36.7], [-3.87, 6.78, 36.6], [1.33, 2.35, 36.59], [2.55, 9.08, 36.6], [2.63, 8.8, 35.38], [-3.67, 6.99, 35.38], [1.05, 2.43, 35.38], [3.75, 8.71, 34.82], [-4.15, 8.01, 34.83], [0.41, 1.5, 34.82], [1.41, 3.42, 34.71], [1.59, 8.61, 34.72], [-2.98, 6.18, 34.73], [-1.32, 8.62, 34.59], [-1.53, 3.66, 34.58], [2.87, 5.96, 34.6], [7.04, 3.46, 34.52], [4.13, 4.19, 34.54], [4.96, 1.29, 34.54], [8.15, 3.36, 33.96], [3.66, 5.21, 33.98], [4.31, 0.39, 33.97], [3.99, 5.48, 32.8], [3.9, 0.54, 32.8], [8.22, 2.95, 32.78], [-0.0, 6.08, 32.23], [-1.05, 5.4, 32.22], [1.12, 5.53, 32.26], [-0.08, 7.33, 32.22], [5.36, 2.99, 32.38], [-2.78, 7.55, 32.47], [0.14, 2.95, 32.47], [2.66, 7.76, 32.47], [1.12, 0.45, 31.97], [9.69, 0.58, 31.98], [5.29, 7.94, 31.99], [5.37, 9.19, 31.97], [6.69, 0.67, 32.21], [6.73, 5.3, 32.21], [2.7, 3.01, 32.19], [2.67, 3.36, 30.96], [6.44, 0.49, 30.97], [6.99, 5.18, 30.97], [3.71, 3.73, 30.41], [5.63, 1.22, 30.4], [6.75, 4.11, 30.4], [-3.26, 6.17, 30.38], [1.57, 3.32, 30.37], [1.68, 8.87, 30.38]], "largest_force_eV_per_A": 0.198}, "notes_on_the_results": {"warnings": ["In the joined cell, through much of the slab of SrN₂O₆, some distances between neighbours have changed by about 0.3 Å beyond any strain, so it may no longer have the structure that is named."]}, "run_times": ["structure search with the learned potential PET-MAD and D3 (288 atoms): 1,746 s on 16 vCPUs (AMD EPYC).", "r²SCAN+rVV10 potentials and edges of a bulk crystal in our DFT code, 2 runs (8 to 36 atoms): 5 to 6 s each on 16 vCPUs (AMD EPYC).", "HSE06 band edges of a bulk crystal in our DFT code (8 atoms): 5 s on 16 vCPUs (AMD EPYC).", "HSE06 band edges of a bulk crystal in our DFT code (36 atoms): 16 s on 60 vCPUs (AMD EPYC).", "r²SCAN+rVV10 relaxation of a slab in our DFT code, 3 runs (108 to 288 atoms): 26 to 1,539 s each on 16 vCPUs (AMD EPYC, Intel Xeon).", "r²SCAN+rVV10 single point of a slab in our DFT code, 3 runs (108 to 288 atoms): 24 to 271 s each on 16 vCPUs (AMD EPYC, Intel Xeon)."]}